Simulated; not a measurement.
{"formula": "Na4RaBr6", "space_group": "Cmcm", "property": "orbital make-up of the electronic states", "method": {"name": "r²SCAN+rVV10, with Löwdin's projections of the states", "program": "our DFT code", "known_error": "In our tests on 61 crystals, our DFT code and VASP agreed within 0.05 eV on a centre and 1 point on a share nine times in ten, but another choice of orbitals often changes a share by 10 to 60% of itself, and typically moves a centre by 0.1 eV, or by 0.3 for an early metal's d and 0.7 for a metal's p."}, "notes": ["Our DFT code projects the states on free atoms' orbitals, made orthogonal by Löwdin's method, and our own script averages over energy, so counts and shares are approximate.", "A shell's centre is the mean energy of the middle 80% of its filled states, over all its element's atoms, and its marks are the means around their 10% and 90% points. Its count includes its share of the bonds, so a formally empty shell has one too.", "Energies are from the valence-band top, and states are counted down to −17 eV. A shell may have gaps between its marks, so its centre is a mean and needn't be a level. Weight in a distant band can pull a mark far out, and the centre too.", "The shares of the highest filled and the lowest empty state are means over any states that are degenerate with them. Those within 0.3 eV can differ, since a flatter band nearby can outweigh that state.", "The empty d shell of Ra is projected on for the shares, and not for the counts.", "The d shell of Ra is wide enough to take in part of the neighbours' states, so its weight in the filled states can be too high.", "These states are calculated without spin–orbit coupling, which would split Br 4p.", "The remaining notes are on the crystal's structure and ground state.", "Nearly all the compounds of Ra from which the hull is built are copies of like elements' compounds, so a missing competing phase is likelier than usual.", "The gap of a halide in r²SCAN+rVV10 is typically 25 to 35% too narrow, by our tests.", "With spin–orbit coupling a gap in r²SCAN+rVV10 is usually too narrow, so it needn't be nearer the real one than the gap without."], "caution": "Some of these results are doubtful; see the notes after them.", "values": {"filled_shells": {"Br 4p": {"electrons_per_atom": 5.8, "centre_eV": -0.96, "lower_mark_eV": -1.9, "upper_mark_eV": -0.3}}, "shares_within_0.3_eV_of_the_valence_band_top_percent": {"Br 4p": 98, "the rest": 1}, "shares_within_0.3_eV_of_the_conduction_band_bottom_percent": {"Ra 6d": 51, "Br 4p": 5, "the rest": 44}, "shares_of_the_highest_filled_state_percent": {"Br 4p": 99, "the rest": 1}, "shares_of_the_lowest_empty_state_percent": {"the rest": 99}}, "structure": {"cell": {"a": 4.379, "b": 13.678, "c": 21.245}, "sites": [["Na", "8f", 0, 0.0942, 0.1221], ["Na", "8f", 0, 0.3612, 0.0378], ["Ra", "4c", 0, 0.8388, 0.25], ["Br", "4a", 0, 0, 0], ["Br", "4c", 0, 0.1602, 0.25], ["Br", "8f", 0, 0.2684, 0.5878], ["Br", "8f", 0, 0.4555, 0.1581]], "relaxed_in": "r²SCAN+rVV10", "starting_structure": "a guess, made by putting other elements into another crystal's structure, with its cell estimated from like compounds, by learned potentials and a fit to DFT's volumes"}, "ground_state": {"method": "r²SCAN+rVV10", "program": "our DFT code", "energy_above_hull_meV_per_atom": 26, "magnetic_order": "none"}, "notes_on_the_results": {"notes": ["The rest of the states lies in shells that aren't named, such as most elements' outer s, or in no orbital, as between the atoms. At the conduction-band bottom it is so large that the named shells are a poor description. Most metals' empty p shells aren't projected on, so their neighbours' counts and shares take in part of that weight."]}, "run_times": {"this_property": ["Our DFT code, r²SCAN+rVV10 single point with density of states, 2 runs (22 atoms, 108 k-points, 507-point k-mesh for the density of states): 1.7 to 1.8 min each on 16 vCPUs (Intel Xeon).", "Of these, the runs added for the analysis of the shells (methods run: r²SCAN+rVV10) used 29 vCPU-minutes.", "Of these, the runs added for the analysis of the band edges (methods run: r²SCAN+rVV10) used 27 vCPU-minutes.", "A calculation may also rest on runs that weren't added for it."]}}